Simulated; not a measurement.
{"material": "F-43m BN(100) on P4/nmm TmOI(001)", "family": "junctions of semiconductors and insulators", "design": {"substrate": "TmOI", "film": "BN F-43m", "fit": 1}, "method": "One abrupt interface between two stoichiometric slabs in vacuum, at 0 K, with the film strained to the substrate. Indices are on the axes of each space group's standard setting. Each crystal was relaxed beforehand in r²SCAN+rVV10 in VASP. The learned potential PET-MAD ranked its faces and endings, and with D3 chose the arrangement, and but for magnetic metals and some other magnets set the film's thinning and inner displacements and each slab's far face, which DFT holds as they are. r²SCAN+rVV10 in our DFT code (PAW, 480 eV, dipole correction) relaxed up to 6 Å on each side of the interface, and the same atoms of each slab alone, for up to three pairs of endings. The values are those of the pair with the highest work of separation less the cost of its two cuts, which is the potential's less what the bare slabs gain in DFT. Band edges are those of the unstrained bulk crystals in HSE06, plus any spin–orbit shift from r²SCAN in VASP, lined up by the atoms' potentials in each slab's middle, and followed to the interface along any field there.", "check_against_measurements": {"summary": "The valence offsets were compared with published measurements on 103 pairs, whatever face was measured, and the conduction offsets on 40, many of them derived from measured gaps. They were 0.91 and 0.93 eV off (root mean square). Half of the valence offsets were within 0.38 eV, but 19 missed by over 1 eV, and the worst by 3.9 eV. Sorted afterwards, those with a face that is said to be made neutral by a partly filled plane, or with a warning of a field, did no better than predicting no change, and those with a gap of over 6 eV were about 1.2 eV off. The work and the dipole are unchecked. About a fifth of the library was added after this comparison: most of its magnets, ordered alloys and semimetals, every crystal of over 24 atoms, and those with Pr, Nd or a noble gas.", "properties": {"valence offset": {"bar": "missed, with a mean error in a change of 0.92 eV, against a bar of 0.35 and 1.76 for predicting no change", "least_change_taken_as_resolved": "0.95 eV"}, "conduction offset": {"bar": "missed, with a mean error in a change of 0.70 eV, against a bar of 0.35 and 1.42 for predicting no change", "least_change_taken_as_resolved": "0.95 eV"}}}, "known_limit": "Where our DFT code holds a lanthanide's 4f shell in the core, it uses pslibrary's PAW files with an added f projector. That projector was set by agreement with VASP, so a repeat in VASP isn't wholly independent. Our DFT code often warns that a k-mesh, which is shifted off Γ, lacks the crystal's symmetry. For 107 bulk crystals with that warning, the HSE06 gaps were within 0.1 eV of VASP's. Its effect on the slabs is untested.", "warnings": ["The 4f electrons of Tm are held in the core, as for a trivalent atom, by pslibrary's PAW files with an added f projector that was set by agreement with VASP.", "Nothing tests how far the two crystals would react in time, or whether this interface could be grown. Other faces, endings or oxygen contents can give very different values."], "caution": "Some of these results are doubtful; see the notes after them.", "substrate": {"formula": "TmOI", "space_group": "P4/nmm", "lattice_lengths_A": [3.853, 3.853, 9.14], "face": "(001)", "cells_in_the_ending": 1, "outer_planes_before_relaxing": "I, Tm at 1.9 Å, O₂ at 3.0 Å", "on_the_relaxed_bare_face": "each element's outermost atom lies at a depth of 0.0 Å for I, 1.9 Å for Tm and 3.0 Å for O", "hse06_gap_eV": 4.01, "r2scan_rvv10_gap_without_spin_orbit_coupling_eV": 3.72, "spin_orbit_coupling_included": true, "bare_ionisation_energy_eV": 6.48, "bare_electron_affinity_eV": 2.47}, "film": {"formula": "BN", "space_group": "F-43m", "lattice_lengths_A": [3.611, 3.611, 3.611], "face": "(100)", "cells_in_the_ending": 2, "outer_planes_before_relaxing": "N, B₂ at 0.9 Å, N₂ at 1.8 Å, B₂ at 2.7 Å", "on_the_relaxed_bare_face": "each element's outermost atom lies at a depth of 0.0 Å for N and 0.9 Å for B", "note": "The lattice lengths are the unstrained crystal's, and the bare levels the strained film's.", "hse06_gap_eV": 5.79, "r2scan_rvv10_gap_without_spin_orbit_coupling_eV": 4.96, "spin_orbit_coupling_included": false, "bare_ionisation_energy_eV": 10.28, "bare_electron_affinity_eV": 4.49}, "fit": "10 cells of BN(100) on 4 of TmOI(001), with [02-1] along [100], in 59.4 Å² and 208 atoms; the film is strained by −4.6% and −4.6% in the plane and +2.0% along its normal", "values": {"valence_offset_eV": -3.51, "conduction_offset_eV": -1.73, "work_of_separation_J_per_m2": 0.25, "shortest_distance_across_A": 3.2, "interface_dipole_eV": 0.29, "alignment": "staggered (type II), with the lower conduction edge in BN and the higher valence edge in TmOI"}, "standard_errors": {}, "definitions": {"valence_offset_eV": "The film's valence edge less the substrate's.", "conduction_offset_eV": "The film's conduction edge less the substrate's.", "work_of_separation_J_per_m2": "The energy to part the interface into two relaxed slabs, with the film still strained.", "shortest_distance_across_A": "The shortest distance between an atom of the substrate and one of the film.", "interface_dipole_eV": "How far joining raises the film's levels against the substrate's, from where a common vacuum level puts them."}, "search": ["the learned potential PET-MAD, with D3's dispersion, relaxed 32 placings of 2 pairs of endings, and has a work of separation of 0.24 J/m² for this one", "TmOI ends, before relaxing and in one cell of its face, in I, Tm at 1.9 Å, O₂ at 3.0 Å", "BN(100) is made neutral by a partly filled outer plane, and ends, before relaxing and in 2 cells of its face, in N, B₂ at 0.9 Å, N₂ at 1.8 Å, B₂ at 2.7 Å", "the potential has no spin, and was given Y in place of Tm"], "other_endings": ["in the same DFT with BN ending in B, N₂ at 0.9 Å, B₂ at 1.8 Å, N₂ at 2.7 Å, which ranks 0.50 J/m² behind: valence offset +1.09 eV, conduction offset +2.87 eV, dipole +0.26 eV and work of separation 0.31 J/m², with a bare ionisation energy of 5.65 eV for BN and B–I nearest across (its joined cell's furthest atom, of B, moved 0.48 Å)"], "bonding": "shortest distance across 3.20 Å (N–I, the film's atom first); contacts within 1.17 times their covalent radii and 0.7 Å of both atoms' shortest: none", "structure": {"cell_A": [[7.705, 0.0, 0.0], [0.0, 7.705, 0.0], [0.0, 0.0, 48.0]], "symbols": "I Tm O O Tm I I Tm O O Tm I I Tm O O Tm I I Tm O O Tm I I Tm O O Tm I I Tm O O Tm I I Tm O O Tm I I Tm O O Tm I N B B N N B B N N B B N N B B N N B B N N B B N N B B N N B B N N B B N N B B N N B B N N B B N N B B N N B B N N B B N N B B N N B B N N B B N N B B N N B B N N B B N N B B N N B B N N B B N N B B N N B B N N B B N N B B N N B B N N B B N N B B N N B B N N B B N N B B N N B B N N B B N N B B N N B B N N B B N N B B N", "substrate_atoms": 48, "positions_from_the_learned_potential_A": [[1.93, 7.7, 7.42], [0.0, 1.92, 9.34], [0.0, 7.7, 10.45], [1.93, 1.92, 10.45], [1.93, 0.0, 11.57], [0.0, 1.93, 13.46], [1.93, 0.0, 16.7], [7.7, 1.93, 18.64], [7.7, 0.01, 19.73], [1.92, 1.93, 19.73], [1.92, 0.01, 20.88], [7.7, 1.94, 22.81], [1.93, 3.85, 7.42], [0.0, 5.78, 9.34], [0.0, 3.85, 10.45], [1.93, 5.78, 10.45], [1.93, 3.85, 11.57], [0.0, 5.78, 13.46], [1.93, 3.85, 16.7], [7.7, 5.78, 18.65], [7.7, 3.85, 19.73], [1.92, 5.78, 19.73], [1.92, 3.86, 20.88], [7.7, 5.79, 22.75], [5.78, 7.7, 7.42], [3.85, 1.92, 9.34], [3.85, 7.7, 10.45], [5.78, 1.92, 10.45], [5.78, 0.0, 11.57], [3.85, 1.93, 13.46], [5.78, 0.0, 16.7], [3.85, 1.93, 18.65], [3.85, 0.01, 19.73], [5.78, 1.93, 19.73], [5.78, 0.01, 20.88], [3.85, 1.93, 22.75], [5.78, 3.85, 7.42], [3.85, 5.78, 9.34], [3.85, 3.85, 10.45], [5.78, 5.78, 10.45], [5.78, 3.85, 11.57], [3.85, 5.78, 13.46], [5.78, 3.85, 16.7], [3.85, 5.78, 18.65], [3.85, 3.85, 19.73], [5.78, 5.78, 19.73], [5.78, 3.86, 20.88], [3.85, 5.78, 22.7], [1.53, 6.57, 40.58], [2.45, 6.27, 39.6], [3.69, 0.72, 39.6], [3.07, 7.34, 38.74], [0.76, 0.41, 38.74], [2.68, 2.32, 37.8], [1.92, 0.04, 37.8], [1.53, 6.57, 36.9], [2.3, 1.18, 36.9], [2.68, 6.19, 35.98], [3.45, 0.79, 35.98], [3.07, 7.34, 35.06], [0.76, 0.41, 35.06], [2.68, 2.34, 34.14], [1.91, 0.02, 34.14], [1.53, 6.57, 33.21], [2.3, 1.18, 33.21], [1.14, 1.56, 32.29], [3.45, 0.79, 32.29], [3.07, 7.34, 31.37], [0.76, 0.41, 31.37], [2.68, 2.34, 30.45], [1.91, 0.02, 30.45], [1.53, 6.57, 29.53], [2.3, 1.18, 29.53], [1.13, 1.57, 28.63], [3.47, 0.79, 28.63], [3.07, 7.34, 27.69], [0.76, 0.41, 27.68], [2.61, 2.1, 26.82], [1.99, 0.26, 26.83], [2.29, 1.18, 25.85], [3.07, 3.49, 40.58], [3.99, 3.18, 39.6], [5.23, 5.34, 39.6], [4.61, 4.26, 38.74], [2.3, 5.03, 38.74], [4.22, 6.94, 37.8], [3.46, 4.66, 37.8], [3.07, 3.49, 36.9], [3.84, 5.8, 36.9], [4.23, 3.11, 35.98], [5.0, 5.42, 35.98], [4.61, 4.26, 35.06], [2.3, 5.03, 35.06], [4.23, 6.96, 34.14], [3.45, 4.65, 34.14], [3.07, 3.49, 33.21], [3.84, 5.8, 33.21], [2.68, 6.19, 32.29], [5.0, 5.42, 32.29], [4.61, 4.26, 31.37], [2.3, 5.03, 31.37], [4.23, 6.96, 30.45], [3.45, 4.65, 30.45], [3.07, 3.49, 29.53], [3.84, 5.8, 29.53], [2.67, 6.19, 28.63], [5.01, 5.41, 28.63], [4.61, 4.26, 27.69], [2.29, 5.03, 27.68], [4.15, 6.73, 26.83], [3.53, 4.88, 26.83], [3.83, 5.81, 25.87], [6.15, 5.03, 40.58], [7.07, 4.73, 39.6], [0.61, 6.88, 39.6], [7.69, 5.8, 38.74], [5.38, 6.57, 38.74], [7.3, 0.78, 37.8], [6.54, 6.2, 37.8], [6.15, 5.03, 36.9], [6.92, 7.34, 36.9], [7.31, 4.65, 35.98], [0.37, 6.96, 35.98], [7.69, 5.8, 35.06], [5.38, 6.57, 35.06], [7.31, 0.79, 34.14], [6.54, 6.19, 34.14], [6.15, 5.03, 33.21], [6.92, 7.34, 33.21], [5.77, 0.02, 32.29], [0.37, 6.96, 32.29], [7.69, 5.8, 31.37], [5.38, 6.57, 31.37], [7.31, 0.79, 30.45], [6.54, 6.19, 30.45], [6.15, 5.03, 29.53], [6.92, 7.34, 29.53], [5.75, 0.03, 28.63], [0.38, 6.95, 28.63], [7.69, 5.8, 27.68], [5.38, 6.57, 27.68], [7.23, 0.57, 26.82], [6.61, 6.42, 26.82], [6.92, 7.35, 25.84], [7.69, 1.95, 40.58], [0.91, 1.64, 39.6], [2.15, 3.8, 39.6], [1.53, 2.72, 38.74], [6.92, 3.49, 38.74], [1.14, 5.4, 37.8], [0.38, 3.12, 37.8], [7.69, 1.95, 36.9], [0.76, 4.26, 36.9], [1.14, 1.56, 35.98], [1.91, 3.88, 35.98], [1.53, 2.72, 35.06], [6.92, 3.49, 35.06], [1.14, 5.42, 34.14], [0.37, 3.11, 34.14], [7.69, 1.95, 33.21], [0.76, 4.26, 33.21], [7.31, 4.65, 32.29], [1.91, 3.88, 32.29], [1.53, 2.72, 31.37], [6.92, 3.49, 31.37], [1.14, 5.42, 30.45], [0.37, 3.11, 30.45], [7.69, 1.95, 29.53], [0.76, 4.26, 29.53], [7.29, 4.65, 28.63], [1.93, 3.87, 28.63], [1.53, 2.72, 27.68], [6.92, 3.49, 27.68], [1.06, 5.18, 26.82], [0.45, 3.34, 26.82], [0.75, 4.26, 25.84], [4.61, 0.41, 40.58], [5.53, 0.1, 39.6], [6.77, 2.26, 39.6], [6.15, 1.18, 38.74], [3.84, 1.95, 38.74], [5.76, 3.86, 37.8], [5.0, 1.58, 37.8], [4.61, 0.41, 36.9], [5.38, 2.72, 36.9], [5.77, 0.02, 35.98], [6.54, 2.34, 35.98], [6.15, 1.18, 35.06], [3.84, 1.95, 35.06], [5.77, 3.88, 34.14], [5.0, 1.56, 34.14], [4.61, 0.41, 33.21], [5.38, 2.72, 33.21], [4.23, 3.11, 32.29], [6.54, 2.34, 32.29], [6.15, 1.18, 31.37], [3.84, 1.95, 31.37], [5.77, 3.88, 30.45], [5.0, 1.56, 30.45], [4.61, 0.41, 29.53], [5.38, 2.72, 29.53], [4.21, 3.11, 28.63], [6.55, 2.33, 28.63], [6.15, 1.18, 27.68], [3.84, 1.95, 27.68], [5.69, 3.64, 26.83], [5.07, 1.8, 26.82], [5.38, 2.73, 25.85]], "relaxed_positions_A": [[1.93, 7.7, 7.42], [0.0, 1.92, 9.34], [0.0, 7.7, 10.45], [1.93, 1.92, 10.45], [1.93, 0.0, 11.57], [0.0, 1.93, 13.46], [1.93, 0.0, 16.7], [7.7, 1.93, 18.59], [7.71, 0.0, 19.65], [1.92, 1.93, 19.65], [1.93, 0.0, 20.7], [7.7, 1.93, 22.62], [1.93, 3.85, 7.42], [0.0, 5.78, 9.34], [0.0, 3.85, 10.45], [1.93, 5.78, 10.45], [1.93, 3.85, 11.57], [0.0, 5.78, 13.46], [1.93, 3.85, 16.7], [7.71, 5.78, 18.59], [7.7, 3.85, 19.65], [1.93, 5.78, 19.65], [1.92, 3.85, 20.7], [7.71, 5.78, 22.6], [5.78, 7.7, 7.42], [3.85, 1.92, 9.34], [3.85, 7.7, 10.45], [5.78, 1.92, 10.45], [5.78, 0.0, 11.57], [3.85, 1.93, 13.46], [5.78, 0.0, 16.7], [3.85, 1.93, 18.59], [3.85, 0.0, 19.65], [5.78, 1.93, 19.65], [5.78, 0.0, 20.7], [3.85, 1.92, 22.6], [5.78, 3.85, 7.42], [3.85, 5.78, 9.34], [3.85, 3.85, 10.45], [5.78, 5.78, 10.45], [5.78, 3.85, 11.57], [3.85, 5.78, 13.46], [5.78, 3.85, 16.7], [3.85, 5.78, 18.59], [3.85, 3.85, 19.65], [5.78, 5.78, 19.65], [5.78, 3.85, 20.7], [3.85, 5.78, 22.58], [1.53, 6.57, 40.5], [2.45, 6.27, 39.53], [3.69, 0.72, 39.53], [3.07, 7.34, 38.67], [0.76, 0.41, 38.67], [2.68, 2.32, 37.72], [1.92, 0.04, 37.72], [1.53, 6.57, 36.82], [2.3, 1.18, 36.82], [2.68, 6.19, 35.9], [3.45, 0.79, 35.9], [3.07, 7.34, 34.98], [0.76, 0.41, 34.98], [2.68, 2.34, 34.06], [1.91, 0.02, 34.06], [1.53, 6.57, 33.14], [2.3, 1.18, 33.14], [1.14, 1.56, 32.22], [3.45, 0.79, 32.22], [3.07, 7.34, 31.3], [0.76, 0.41, 31.3], [2.68, 2.34, 30.37], [1.91, 0.02, 30.37], [1.53, 6.57, 29.45], [2.3, 1.18, 29.45], [1.13, 1.57, 28.54], [3.47, 0.79, 28.53], [3.07, 7.34, 27.61], [0.75, 0.41, 27.6], [2.6, 2.1, 26.73], [1.99, 0.26, 26.73], [2.3, 1.18, 25.78], [3.07, 3.49, 40.5], [3.99, 3.18, 39.53], [5.23, 5.34, 39.53], [4.61, 4.26, 38.67], [2.3, 5.03, 38.67], [4.22, 6.94, 37.72], [3.46, 4.66, 37.72], [3.07, 3.49, 36.82], [3.84, 5.8, 36.82], [4.22, 3.11, 35.9], [4.99, 5.42, 35.9], [4.61, 4.26, 34.98], [2.3, 5.03, 34.98], [4.22, 6.96, 34.06], [3.45, 4.65, 34.06], [3.07, 3.49, 33.14], [3.84, 5.8, 33.14], [2.68, 6.19, 32.22], [4.99, 5.42, 32.22], [4.61, 4.26, 31.3], [2.3, 5.03, 31.3], [4.22, 6.96, 30.37], [3.45, 4.65, 30.37], [3.07, 3.49, 29.45], [3.84, 5.8, 29.45], [2.67, 6.19, 28.53], [5.01, 5.41, 28.54], [4.61, 4.26, 27.6], [2.3, 5.03, 27.6], [4.14, 6.72, 26.74], [3.53, 4.88, 26.73], [3.84, 5.8, 25.78], [6.15, 5.03, 40.5], [7.07, 4.73, 39.53], [0.6, 6.88, 39.53], [7.69, 5.8, 38.67], [5.38, 6.57, 38.67], [7.3, 0.78, 37.72], [6.54, 6.2, 37.72], [6.15, 5.03, 36.82], [6.92, 7.34, 36.82], [7.31, 4.65, 35.9], [0.37, 6.96, 35.9], [7.69, 5.8, 34.98], [5.38, 6.57, 34.98], [7.31, 0.79, 34.06], [6.54, 6.19, 34.06], [6.15, 5.03, 33.14], [6.92, 7.34, 33.14], [5.77, 0.02, 32.22], [0.37, 6.96, 32.22], [7.69, 5.8, 31.3], [5.38, 6.57, 31.3], [7.31, 0.79, 30.37], [6.54, 6.19, 30.37], [6.15, 5.03, 29.46], [6.92, 7.35, 29.45], [5.75, 0.03, 28.53], [0.38, 6.96, 28.54], [7.69, 5.81, 27.6], [5.38, 6.57, 27.61], [7.23, 0.56, 26.72], [6.61, 6.43, 26.73], [6.92, 7.34, 25.77], [7.69, 1.95, 40.5], [0.91, 1.64, 39.53], [2.15, 3.8, 39.53], [1.53, 2.72, 38.67], [6.92, 3.49, 38.67], [1.14, 5.4, 37.72], [0.38, 3.12, 37.72], [7.69, 1.95, 36.82], [0.76, 4.26, 36.82], [1.14, 1.56, 35.9], [1.91, 3.88, 35.9], [1.53, 2.72, 34.98], [6.92, 3.49, 34.98], [1.14, 5.42, 34.06], [0.37, 3.11, 34.06], [7.69, 1.95, 33.14], [0.76, 4.26, 33.14], [7.31, 4.65, 32.22], [1.91, 3.88, 32.22], [1.53, 2.72, 31.3], [6.92, 3.49, 31.3], [1.14, 5.42, 30.37], [0.37, 3.11, 30.37], [7.69, 1.95, 29.46], [0.76, 4.26, 29.45], [7.3, 4.65, 28.54], [1.92, 3.87, 28.54], [1.52, 2.72, 27.61], [6.92, 3.5, 27.6], [1.06, 5.18, 26.73], [0.45, 3.34, 26.73], [0.76, 4.27, 25.78], [4.61, 0.41, 40.5], [5.53, 0.1, 39.53], [6.77, 2.26, 39.53], [6.15, 1.18, 38.67], [3.84, 1.95, 38.67], [5.76, 3.86, 37.72], [5.0, 1.58, 37.72], [4.61, 0.41, 36.82], [5.38, 2.72, 36.82], [5.77, 0.02, 35.9], [6.54, 2.34, 35.9], [6.15, 1.18, 34.98], [3.84, 1.95, 34.98], [5.77, 3.88, 34.06], [4.99, 1.56, 34.06], [4.61, 0.41, 33.14], [5.38, 2.72, 33.14], [4.22, 3.11, 32.22], [6.54, 2.34, 32.22], [6.15, 1.18, 31.3], [3.84, 1.95, 31.3], [5.77, 3.88, 30.37], [4.99, 1.56, 30.37], [4.61, 0.41, 29.46], [5.38, 2.72, 29.45], [4.21, 3.11, 28.53], [6.55, 2.34, 28.54], [6.15, 1.18, 27.6], [3.84, 1.95, 27.6], [5.69, 3.64, 26.73], [5.07, 1.8, 26.73], [5.38, 2.72, 25.78]], "largest_force_eV_per_A": 0.218}, "notes_on_the_results": {"warnings": ["In the slab of TmOI, the elements' potentials have shifted from the bulk's by amounts that differ by 0.31 eV, and their mean places its edges.", "Alone, the slab of BN has states deep in its gap, as a face that isn't fully reconstructed does. Its bare levels, the dipole and the work may therefore be far from a real surface's, and so may the line-up where the crystals hardly bond."]}, "run_times": ["structure search with the learned potential PET-MAD and D3 (208 atoms): 721 s on 16 vCPUs (AMD EPYC).", "r²SCAN+rVV10 potentials and edges of a bulk crystal in our DFT code, 2 runs (2 to 6 atoms): 5 to 6 s each on 16 vCPUs (AMD EPYC).", "HSE06 band edges of a bulk crystal in our DFT code (6 atoms): 29 s on 16 vCPUs (AMD EPYC).", "HSE06 band edges of a bulk crystal in our DFT code (2 atoms): 6 s on 16 vCPUs (AMD EPYC).", "r²SCAN+rVV10 relaxation of a slab in our DFT code, 5 runs (48 to 208 atoms): 44 to 652 s each on 16 vCPUs (AMD EPYC, Intel Xeon).", "r²SCAN+rVV10 single point of a slab in our DFT code, 5 runs (48 to 208 atoms): 21 to 343 s each on 16 vCPUs (AMD EPYC, Intel Xeon)."]}